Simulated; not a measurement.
{"material": "R-3c TeO₃(11-20) on I4/mmm Ba₄Sb₂O(001)", "family": "junctions of semiconductors and insulators", "design": {"substrate": "Ba4Sb2O", "film": "TeO3", "fit": 1}, "method": "One abrupt interface between two stoichiometric slabs in vacuum, at 0 K, with the film strained to the substrate. Indices are on the axes of each space group's standard setting. Each crystal was relaxed beforehand in r²SCAN+rVV10 in VASP. The learned potential PET-MAD ranked its faces and endings, and with D3 chose the arrangement, and but for magnetic metals and some other magnets set the film's thinning and inner displacements and each slab's far face, which DFT holds as they are. r²SCAN+rVV10 in our DFT code (PAW, 480 eV, dipole correction) relaxed up to 6 Å on each side of the interface, and the same atoms of each slab alone, for up to three pairs of endings. The values are those of the pair with the highest work of separation less the cost of its two cuts, which is the potential's less what the bare slabs gain in DFT. Band edges are those of the unstrained bulk crystals in HSE06, plus any spin–orbit shift from r²SCAN in VASP, lined up by the atoms' potentials in each slab's middle, and followed to the interface along any field there.", "check_against_measurements": {"summary": "The valence offsets were compared with published measurements on 103 pairs, whatever face was measured, and the conduction offsets on 40, many of them derived from measured gaps. They were 0.91 and 0.93 eV off (root mean square). Half of the valence offsets were within 0.38 eV, but 19 missed by over 1 eV, and the worst by 3.9 eV. Sorted afterwards, those with a face that is said to be made neutral by a partly filled plane, or with a warning of a field, did no better than predicting no change, and those with a gap of over 6 eV were about 1.2 eV off. The work and the dipole are unchecked. About a fifth of the library was added after this comparison: most of its magnets, ordered alloys and semimetals, every crystal of over 24 atoms, and those with Pr, Nd or a noble gas.", "properties": {"valence offset": {"bar": "missed, with a mean error in a change of 0.92 eV, against a bar of 0.35 and 1.76 for predicting no change", "least_change_taken_as_resolved": "0.95 eV"}, "conduction offset": {"bar": "missed, with a mean error in a change of 0.70 eV, against a bar of 0.35 and 1.42 for predicting no change", "least_change_taken_as_resolved": "0.95 eV"}}}, "known_limit": "Our DFT code often warns that a k-mesh, which is shifted off Γ, lacks the crystal's symmetry. For 107 bulk crystals with that warning, the HSE06 gaps were within 0.1 eV of VASP's. Its effect on the slabs is untested.", "warnings": ["Nothing tests how far the two crystals would react in time, or whether this interface could be grown. Other faces, endings or oxygen contents can give very different values."], "caution": "Some of these results are doubtful; see the notes after them.", "substrate": {"formula": "Ba4Sb2O", "space_group": "I4/mmm", "lattice_lengths_A": [5.251, 5.251, 18.231], "face": "(001)", "cells_in_the_ending": 1, "outer_planes_before_relaxing": "Ba, Sb at 0.6 Å", "on_the_relaxed_bare_face": "each element's outermost atom lies at a depth of 0.0 Å for Ba, 0.5 Å for Sb and 2.6 Å for O", "hse06_gap_eV": 0.96, "r2scan_rvv10_gap_without_spin_orbit_coupling_eV": 0.91, "spin_orbit_coupling_included": true, "bare_ionisation_energy_eV": 3.45, "bare_electron_affinity_eV": 2.49}, "film": {"formula": "TeO3", "space_group": "R-3c", "lattice_lengths_A": [4.883, 4.883, 13.041], "face": "(11-20)", "cells_in_the_ending": 1, "outer_planes_before_relaxing": "O, O₂ at 0.8 Å, Te₂ at 1.6 Å, O₃ at 2.4 Å (the cut goes through a plane of O₃, and leaves it partly filled, with O)", "on_the_relaxed_bare_face": "each element's outermost atom lies at a depth of 0.0 Å for O and 1.5 Å for Te", "note": "The lattice lengths are the unstrained crystal's, and the bare levels the strained film's.", "hse06_gap_eV": 3.15, "r2scan_rvv10_gap_without_spin_orbit_coupling_eV": 2.13, "spin_orbit_coupling_included": true, "bare_ionisation_energy_eV": 9.98, "bare_electron_affinity_eV": 6.84}, "fit": "3 cells of TeO₃(11-20) on 4 of Ba₄Sb₂O(001), with [1-10-1] along [010], in 110.3 Å² and 276 atoms; the film is strained by +4.4% and −4.2% in the plane and −0.7% along its normal", "values": {"valence_offset_eV": -3.64, "conduction_offset_eV": -1.45, "work_of_separation_J_per_m2": 2.73, "shortest_distance_across_A": 2.09, "interface_dipole_eV": 2.9, "alignment": "a broken gap (type III), with the lower conduction edge in TeO₃ and the higher valence edge in Ba₄Sb₂O"}, "standard_errors": {"valence_offset_eV": 0.2, "conduction_offset_eV": 0.2, "interface_dipole_eV": 0.2}, "definitions": {"valence_offset_eV": "The film's valence edge less the substrate's.", "conduction_offset_eV": "The film's conduction edge less the substrate's.", "work_of_separation_J_per_m2": "The energy to part the interface into two relaxed slabs, with the film still strained.", "shortest_distance_across_A": "The shortest distance between an atom of the substrate and one of the film.", "interface_dipole_eV": "How far joining raises the film's levels against the substrate's, from where a common vacuum level puts them.", "standard_errors": "Rough allowances for tied endings, a field in a slab, charge in r²SCAN's bands or a semimetal's gap on the k-mesh. They aren't statistical, and leave out the method's own error."}, "search": ["the learned potential PET-MAD, with D3's dispersion, relaxed 32 placings of 2 pairs of endings, and has a work of separation of 2.71 J/m² for this one", "Ba₄Sb₂O ends, before relaxing and in one cell of its face, in Ba, Sb at 0.6 Å", "TeO₃ ends, before relaxing and in one cell of its face, in O, O₂ at 0.8 Å, Te₂ at 1.6 Å, O₃ at 2.4 Å (the cut goes through a plane of O₃, and leaves it partly filled, with O)"], "other_endings": [], "bonding": "shortest distance across 2.09 Å (O–Sb, the film's atom first); contacts within 1.17 times their covalent radii and 0.7 Å of both atoms' shortest: O–Sb 3.6 per nm² at 2.09–2.19 Å, O–Ba 19.9 per nm² at 2.44–3.15 Å", "structure": {"cell_A": [[5.251, 0.0, 0.0], [0.0, 21.005, 0.0], [0.0, 0.0, 60.48]], "symbols": "Ba Sb Ba Ba O Sb Ba Ba Sb Ba Ba O Sb Ba Ba Sb Ba Ba O Sb Ba Ba Sb Ba Ba O Sb Ba Ba Sb Ba Ba O Sb Ba Ba Sb Ba Ba O Sb Ba Ba Sb Ba Ba O Sb Ba Ba Sb Ba Ba O Sb Ba Ba Sb Ba Ba O Sb Ba Ba Sb Ba Ba O Sb Ba Ba Sb Ba Ba O Sb Ba Ba Sb Ba Ba O Sb Ba O O O Te Te O O O O O O Te Te O O O O O O Te Te O O O O O O Te Te O O O O O O Te Te O O O O O O Te Te O O O O O O Te Te O O O O O O Te Te O O O O O O Te Te O O O O O O Te Te O O O O O O Te Te O O O O O O Te Te O O O O O O Te Te O O O O O O Te Te O O O O O O Te Te O O O O O O Te Te O O O O O O Te Te O O O O O O Te Te O O O O O O Te Te O O O O O O Te Te O O O O O O Te Te O O O O O O Te Te O O O O O O Te Te O O O O O O Te Te O O O", "substrate_atoms": 84, "positions_from_the_learned_potential_A": [[5.25, 5.25, 7.32], [2.63, 2.63, 7.89], [2.62, 21.0, 10.31], [0.0, 2.63, 10.31], [0.01, 0.0, 9.96], [2.63, 2.63, 12.94], [0.0, 0.0, 13.54], [2.63, 2.63, 16.44], [5.25, 5.25, 17.04], [0.0, 2.63, 19.55], [2.63, 0.0, 19.55], [2.63, 2.63, 19.55], [0.0, 0.0, 22.06], [2.63, 2.63, 22.66], [5.25, 5.25, 25.56], [2.63, 2.63, 26.16], [2.65, 0.11, 28.49], [0.07, 2.61, 28.61], [0.02, 21.0, 28.07], [2.82, 2.49, 30.92], [0.28, 0.6, 32.65], [5.25, 10.51, 7.32], [2.63, 7.88, 7.89], [2.62, 5.25, 10.31], [0.0, 7.88, 10.31], [0.01, 5.25, 9.96], [2.63, 7.88, 12.94], [0.0, 5.25, 13.54], [2.63, 7.88, 16.44], [5.25, 10.5, 17.04], [0.0, 7.88, 19.55], [2.63, 5.25, 19.55], [2.63, 7.88, 19.55], [0.0, 5.25, 22.06], [2.63, 7.88, 22.66], [5.25, 10.5, 25.56], [2.63, 7.88, 26.16], [2.65, 5.16, 28.64], [5.21, 7.78, 28.68], [0.01, 5.26, 28.16], [2.37, 7.71, 31.31], [0.21, 4.82, 32.48], [5.25, 15.76, 7.32], [2.63, 13.13, 7.89], [2.62, 10.5, 10.31], [0.0, 13.13, 10.31], [0.01, 10.5, 9.96], [2.63, 13.13, 12.94], [0.0, 10.5, 13.54], [2.63, 13.13, 16.44], [5.25, 15.75, 17.04], [0.0, 13.13, 19.55], [2.63, 10.5, 19.55], [2.63, 13.13, 19.55], [0.0, 10.5, 22.06], [2.63, 13.13, 22.66], [5.25, 15.75, 25.56], [2.63, 13.13, 26.16], [2.61, 10.39, 28.73], [5.24, 13.12, 28.54], [0.01, 10.53, 28.24], [3.31, 13.67, 31.64], [0.27, 10.78, 32.89], [5.25, 0.0, 7.32], [2.63, 18.38, 7.89], [2.62, 15.75, 10.31], [0.0, 18.38, 10.31], [0.01, 15.76, 9.96], [2.63, 18.38, 12.94], [0.0, 15.75, 13.54], [2.63, 18.38, 16.44], [5.25, 21.0, 17.04], [0.0, 18.38, 19.55], [2.63, 15.75, 19.55], [2.63, 18.38, 19.55], [0.0, 15.75, 22.06], [2.63, 18.38, 22.66], [5.25, 21.0, 25.56], [2.63, 18.38, 26.16], [2.6, 15.83, 28.68], [5.23, 18.47, 28.53], [5.24, 15.7, 28.16], [2.65, 18.58, 30.82], [0.16, 17.4, 32.9], [0.72, 8.01, 53.16], [4.45, 8.02, 52.93], [0.14, 10.57, 52.3], [0.22, 8.89, 51.47], [0.17, 12.5, 51.57], [0.25, 7.22, 50.57], [3.73, 12.0, 50.79], [1.93, 9.42, 50.76], [4.42, 9.52, 50.01], [1.2, 11.9, 50.06], [2.84, 7.21, 49.88], [2.81, 12.46, 49.12], [2.82, 8.95, 49.1], [2.8, 10.71, 48.37], [1.17, 8.46, 48.25], [4.46, 5.95, 48.25], [1.82, 5.98, 47.58], [3.8, 8.43, 47.55], [0.19, 10.71, 47.43], [0.19, 8.96, 46.66], [0.19, 12.46, 46.66], [0.19, 7.21, 45.92], [3.82, 11.92, 45.76], [1.8, 9.5, 45.76], [4.43, 9.5, 45.13], [1.2, 11.92, 45.13], [2.81, 7.21, 44.98], [2.82, 12.46, 44.24], [2.81, 8.96, 44.24], [2.82, 10.71, 43.49], [1.2, 8.42, 43.34], [4.43, 6.0, 43.34], [1.8, 6.0, 42.71], [3.83, 8.42, 42.71], [0.18, 10.71, 42.56], [0.19, 8.96, 41.81], [0.19, 12.46, 41.81], [0.19, 7.21, 41.07], [3.82, 11.92, 40.92], [1.8, 9.5, 40.91], [4.43, 9.5, 40.28], [1.2, 11.92, 40.28], [2.81, 7.21, 40.13], [2.82, 12.46, 39.39], [2.81, 8.96, 39.39], [2.81, 10.71, 38.59], [1.2, 8.4, 38.48], [4.44, 5.99, 38.44], [1.84, 5.93, 37.78], [3.8, 8.51, 37.77], [0.18, 10.71, 37.7], [0.22, 8.96, 36.98], [0.2, 12.45, 36.96], [0.18, 7.24, 36.15], [3.9, 11.81, 35.94], [1.8, 9.63, 36.01], [4.6, 9.43, 35.22], [1.11, 11.98, 35.25], [2.73, 7.3, 35.77], [2.82, 12.52, 34.54], [2.86, 8.86, 34.63], [2.89, 10.83, 33.63], [4.32, 6.65, 33.69], [1.77, 6.74, 33.1], [0.72, 1.01, 53.16], [4.45, 1.02, 52.93], [0.14, 3.57, 52.3], [0.22, 1.89, 51.47], [0.17, 5.49, 51.57], [0.25, 0.22, 50.57], [3.73, 5.0, 50.79], [1.93, 2.42, 50.76], [4.42, 2.52, 50.01], [1.2, 4.9, 50.06], [2.84, 0.21, 49.88], [2.81, 5.46, 49.12], [2.82, 1.95, 49.1], [2.8, 3.71, 48.37], [1.17, 1.46, 48.25], [4.46, 19.95, 48.25], [1.82, 19.99, 47.58], [3.8, 1.43, 47.55], [0.19, 3.71, 47.43], [0.19, 1.96, 46.66], [0.19, 5.46, 46.66], [0.19, 0.21, 45.92], [3.82, 4.92, 45.76], [1.8, 2.5, 45.76], [4.43, 2.5, 45.13], [1.2, 4.91, 45.13], [2.81, 0.21, 44.98], [2.82, 5.46, 44.24], [2.81, 1.96, 44.24], [2.82, 3.71, 43.49], [1.2, 1.42, 43.34], [4.43, 20.0, 43.34], [1.8, 20.0, 42.71], [3.83, 1.41, 42.71], [0.18, 3.71, 42.56], [0.19, 1.96, 41.81], [0.19, 5.46, 41.81], [0.19, 0.21, 41.07], [3.82, 4.92, 40.92], [1.8, 2.5, 40.91], [4.43, 2.5, 40.28], [1.2, 4.91, 40.28], [2.81, 0.21, 40.13], [2.82, 5.46, 39.39], [2.81, 1.96, 39.39], [2.81, 3.7, 38.59], [1.17, 1.41, 38.45], [4.44, 19.98, 38.43], [1.82, 19.94, 37.74], [3.78, 1.46, 37.74], [0.17, 3.71, 37.62], [0.2, 1.95, 36.92], [0.2, 5.48, 36.91], [0.16, 0.22, 36.05], [3.89, 4.9, 35.91], [1.89, 2.47, 36.05], [4.55, 2.34, 34.93], [1.21, 5.05, 35.24], [2.47, 0.27, 34.46], [2.89, 5.85, 34.56], [2.73, 2.32, 34.33], [2.93, 4.25, 33.49], [4.37, 19.63, 33.34], [1.79, 19.49, 32.53], [0.72, 15.01, 53.16], [4.45, 15.02, 52.93], [0.14, 17.57, 52.3], [0.22, 15.89, 51.47], [0.17, 19.5, 51.57], [0.25, 14.22, 50.57], [3.73, 19.01, 50.79], [1.93, 16.42, 50.76], [4.42, 16.53, 50.01], [1.2, 18.91, 50.06], [2.84, 14.21, 49.88], [2.81, 19.46, 49.12], [2.82, 15.95, 49.1], [2.8, 17.71, 48.37], [1.17, 15.47, 48.25], [4.46, 12.95, 48.25], [1.82, 12.99, 47.58], [3.8, 15.44, 47.55], [0.19, 17.71, 47.43], [0.19, 15.96, 46.66], [0.19, 19.46, 46.66], [0.19, 14.21, 45.92], [3.82, 18.92, 45.76], [1.8, 16.5, 45.76], [4.43, 16.5, 45.13], [1.2, 18.92, 45.13], [2.81, 14.21, 44.98], [2.82, 19.46, 44.24], [2.81, 15.96, 44.24], [2.82, 17.71, 43.49], [1.2, 15.42, 43.34], [4.43, 13.0, 43.34], [1.8, 13.0, 42.71], [3.83, 15.42, 42.71], [0.18, 17.71, 42.56], [0.19, 15.96, 41.81], [0.19, 19.46, 41.81], [0.19, 14.21, 41.07], [3.82, 18.92, 40.92], [1.8, 16.5, 40.91], [4.43, 16.5, 40.28], [1.2, 18.92, 40.28], [2.81, 14.21, 40.13], [2.82, 19.46, 39.39], [2.81, 15.96, 39.39], [2.78, 17.7, 38.58], [1.16, 15.41, 38.49], [4.43, 13.01, 38.45], [1.85, 12.94, 37.77], [3.73, 15.45, 37.75], [0.11, 17.7, 37.59], [0.16, 15.91, 36.98], [0.17, 19.47, 36.87], [0.19, 14.19, 36.14], [3.74, 19.04, 35.95], [1.74, 16.49, 35.99], [4.48, 16.33, 35.24], [1.11, 18.96, 35.19], [2.82, 14.08, 35.61], [2.8, 19.42, 34.31], [2.76, 15.73, 34.59], [2.8, 17.56, 33.75], [4.3, 13.12, 33.37], [1.8, 13.18, 32.94]], "relaxed_positions_A": [[5.25, 5.25, 7.32], [2.63, 2.63, 7.89], [2.62, 21.0, 10.31], [0.0, 2.63, 10.31], [0.01, 0.0, 9.96], [2.63, 2.63, 12.94], [0.0, 0.0, 13.54], [2.63, 2.63, 16.44], [5.25, 5.25, 17.04], [0.0, 2.63, 19.55], [2.63, 0.0, 19.55], [2.63, 2.63, 19.55], [0.0, 0.0, 22.06], [2.63, 2.63, 22.66], [5.25, 5.25, 25.56], [2.63, 2.63, 26.16], [2.65, 0.05, 28.45], [0.04, 2.62, 28.52], [0.02, 21.0, 28.08], [2.73, 2.5, 30.77], [0.21, 0.37, 32.3], [5.25, 10.51, 7.32], [2.63, 7.88, 7.89], [2.62, 5.25, 10.31], [0.0, 7.88, 10.31], [0.01, 5.25, 9.96], [2.63, 7.88, 12.94], [0.0, 5.25, 13.54], [2.63, 7.88, 16.44], [5.25, 10.5, 17.04], [0.0, 7.88, 19.55], [2.63, 5.25, 19.55], [2.63, 7.88, 19.55], [0.0, 5.25, 22.06], [2.63, 7.88, 22.66], [5.25, 10.5, 25.56], [2.63, 7.88, 26.16], [2.65, 5.18, 28.63], [5.23, 7.83, 28.63], [0.02, 5.33, 28.12], [3.08, 7.16, 31.77], [0.2, 4.34, 32.76], [5.25, 15.76, 7.32], [2.63, 13.13, 7.89], [2.62, 10.5, 10.31], [0.0, 13.13, 10.31], [0.01, 10.5, 9.96], [2.63, 13.13, 12.94], [0.0, 10.5, 13.54], [2.63, 13.13, 16.44], [5.25, 15.75, 17.04], [0.0, 13.13, 19.55], [2.63, 10.5, 19.55], [2.63, 13.13, 19.55], [0.0, 10.5, 22.06], [2.63, 13.13, 22.66], [5.25, 15.75, 25.56], [2.63, 13.13, 26.16], [2.61, 10.53, 28.61], [5.22, 13.17, 28.68], [-0.01, 10.44, 28.2], [2.65, 13.07, 31.17], [0.21, 11.09, 32.85], [5.25, 0.0, 7.32], [2.63, 18.38, 7.89], [2.62, 15.75, 10.31], [0.0, 18.38, 10.31], [0.01, 15.76, 9.96], [2.63, 18.38, 12.94], [0.0, 15.75, 13.54], [2.63, 18.38, 16.44], [5.25, 21.0, 17.04], [0.0, 18.38, 19.55], [2.63, 15.75, 19.55], [2.63, 18.38, 19.55], [0.0, 15.75, 22.06], [2.63, 18.38, 22.66], [5.25, 21.0, 25.56], [2.63, 18.38, 26.16], [2.61, 15.8, 28.72], [5.25, 18.42, 28.54], [5.23, 15.74, 28.17], [2.71, 18.6, 30.9], [0.19, 17.3, 32.96], [0.74, 8.0, 53.24], [4.47, 8.01, 53.01], [0.16, 10.56, 52.38], [0.24, 8.88, 51.56], [0.19, 12.48, 51.65], [0.26, 7.21, 50.66], [3.75, 11.99, 50.87], [1.95, 9.41, 50.84], [4.44, 9.51, 50.09], [1.22, 11.89, 50.14], [2.86, 7.2, 49.96], [2.83, 12.45, 49.21], [2.84, 8.94, 49.19], [2.82, 10.7, 48.45], [1.18, 8.45, 48.33], [4.48, 5.93, 48.34], [1.84, 5.97, 47.66], [3.82, 8.42, 47.63], [0.21, 10.7, 47.52], [0.21, 8.95, 46.75], [0.21, 12.45, 46.75], [0.21, 7.2, 46.0], [3.84, 11.91, 45.85], [1.82, 9.49, 45.85], [4.45, 9.49, 45.22], [1.22, 11.9, 45.22], [2.83, 7.2, 45.07], [2.83, 12.45, 44.32], [2.83, 8.95, 44.32], [2.84, 10.7, 43.58], [1.22, 8.4, 43.43], [4.45, 5.99, 43.42], [1.82, 5.99, 42.79], [3.84, 8.4, 42.79], [0.2, 10.7, 42.64], [0.21, 8.95, 41.9], [0.21, 12.45, 41.9], [0.21, 7.2, 41.15], [3.84, 11.91, 41.0], [1.82, 9.49, 41.0], [4.45, 9.49, 40.37], [1.22, 11.9, 40.37], [2.83, 7.2, 40.22], [2.83, 12.45, 39.47], [2.83, 8.95, 39.47], [2.83, 10.69, 38.73], [1.21, 8.43, 38.59], [4.41, 6.04, 38.53], [1.86, 5.99, 37.93], [3.81, 8.51, 37.88], [0.22, 10.66, 37.8], [0.23, 8.93, 37.06], [0.19, 12.39, 37.03], [0.24, 7.2, 36.29], [3.86, 11.78, 36.16], [1.82, 9.54, 36.15], [4.59, 9.37, 35.34], [1.17, 11.93, 35.43], [2.86, 7.23, 35.79], [2.89, 12.52, 34.67], [2.85, 8.86, 34.71], [2.88, 10.78, 33.85], [4.21, 6.52, 33.54], [1.73, 6.59, 33.27], [0.74, 1.0, 53.24], [4.47, 1.01, 53.01], [0.16, 3.56, 52.38], [0.24, 1.87, 51.56], [0.19, 5.48, 51.65], [0.26, 0.21, 50.66], [3.75, 4.99, 50.87], [1.95, 2.41, 50.84], [4.44, 2.51, 50.09], [1.22, 4.89, 50.14], [2.86, 0.19, 49.96], [2.83, 5.45, 49.21], [2.84, 1.94, 49.19], [2.82, 3.7, 48.45], [1.18, 1.45, 48.33], [4.48, 19.94, 48.34], [1.84, 19.98, 47.66], [3.82, 1.42, 47.63], [0.21, 3.69, 47.52], [0.21, 1.94, 46.75], [0.21, 5.45, 46.75], [0.21, 0.19, 46.0], [3.84, 4.9, 45.85], [1.82, 2.49, 45.85], [4.45, 2.49, 45.22], [1.22, 4.9, 45.22], [2.83, 0.19, 45.07], [2.83, 5.44, 44.32], [2.83, 1.94, 44.32], [2.84, 3.69, 43.58], [1.22, 1.4, 43.43], [4.45, 19.99, 43.42], [1.82, 19.99, 42.79], [3.84, 1.4, 42.79], [0.2, 3.69, 42.64], [0.21, 1.94, 41.9], [0.21, 5.45, 41.9], [0.21, 0.19, 41.15], [3.84, 4.9, 41.0], [1.82, 2.49, 41.0], [4.45, 2.49, 40.37], [1.22, 4.9, 40.37], [2.83, 0.19, 40.22], [2.83, 5.44, 39.47], [2.83, 1.94, 39.47], [2.89, 3.71, 38.73], [1.26, 1.47, 38.49], [4.45, 19.87, 38.54], [1.8, 19.89, 37.89], [3.91, 1.41, 38.02], [0.31, 3.8, 37.91], [0.2, 2.02, 36.98], [0.23, 5.44, 37.08], [0.12, 0.14, 36.23], [4.03, 4.86, 35.93], [2.45, 2.43, 36.04], [4.49, 2.06, 33.98], [1.26, 4.98, 35.46], [2.34, 0.13, 34.46], [2.85, 5.73, 34.67], [2.65, 2.12, 34.25], [2.87, 4.18, 33.61], [4.38, 19.52, 33.47], [1.8, 19.32, 32.63], [0.74, 15.0, 53.24], [4.47, 15.01, 53.01], [0.16, 17.56, 52.38], [0.24, 15.88, 51.56], [0.19, 19.48, 51.65], [0.26, 14.21, 50.66], [3.75, 18.99, 50.87], [1.95, 16.41, 50.84], [4.44, 16.51, 50.09], [1.22, 18.89, 50.14], [2.86, 14.2, 49.96], [2.83, 19.45, 49.21], [2.84, 15.94, 49.19], [2.82, 17.7, 48.45], [1.18, 15.45, 48.33], [4.48, 12.94, 48.34], [1.84, 12.97, 47.66], [3.82, 15.42, 47.63], [0.21, 17.7, 47.52], [0.21, 15.95, 46.75], [0.21, 19.45, 46.75], [0.21, 14.2, 46.0], [3.84, 18.91, 45.85], [1.82, 16.49, 45.85], [4.45, 16.49, 45.22], [1.22, 18.91, 45.22], [2.83, 14.2, 45.07], [2.83, 19.45, 44.32], [2.83, 15.95, 44.32], [2.84, 17.7, 43.58], [1.22, 15.41, 43.43], [4.45, 12.99, 43.42], [1.82, 12.99, 42.79], [3.84, 15.4, 42.79], [0.2, 17.7, 42.64], [0.21, 15.95, 41.9], [0.21, 19.45, 41.9], [0.21, 14.2, 41.15], [3.84, 18.91, 41.0], [1.82, 16.49, 41.0], [4.45, 16.49, 40.37], [1.22, 18.91, 40.37], [2.83, 14.2, 40.22], [2.83, 19.45, 39.47], [2.83, 15.95, 39.47], [2.8, 17.68, 38.72], [1.2, 15.41, 38.59], [4.45, 12.94, 38.57], [1.81, 12.91, 37.93], [3.8, 15.44, 37.9], [0.15, 17.66, 37.66], [0.2, 15.89, 37.07], [0.17, 19.44, 36.94], [0.16, 14.15, 36.31], [3.73, 18.97, 36.06], [1.76, 16.39, 36.05], [4.51, 16.27, 35.39], [1.13, 18.85, 35.32], [2.74, 14.05, 35.79], [2.81, 19.33, 34.41], [2.83, 15.62, 34.7], [2.83, 17.45, 33.9], [4.38, 13.14, 33.8], [1.82, 13.14, 33.12]], "largest_force_eV_per_A": 0.056}, "notes_on_the_results": {"warnings": ["The slab of Ba₄Sb₂O carries a field, by which its levels are put 0.36 eV higher at the interface than in its middle. The values are less sure for that.", "Alone, the slab of TeO₃ has states deep in its gap, as a face that isn't fully reconstructed does. Its bare levels, the dipole and the work may therefore be far from a real surface's, and so may the line-up where the crystals hardly bond.", "In r²SCAN's narrower gaps the two crystals' bands overlap, so charge that passes between them may make the offsets too small.", "The joined cell has rearranged, moving an atom of Ba in Ba₄Sb₂O by 2.0 Å and an atom of O in TeO₃ by 1.6 Å, and another search could end elsewhere.", "The crystals have begun to react or mix, and the values include that. These atoms have lost at least half of their shortest bonds to their own crystal, and are bonded to the other: 4 Ba of Ba₄Sb₂O (from O to O) and 1 O of TeO₃ (from Te to Ba)."]}, "run_times": ["structure search with the learned potential PET-MAD and D3 (276 atoms): 1,034 s on 16 vCPUs (AMD EPYC).", "r²SCAN+rVV10 potentials and edges of a bulk crystal in our DFT code, 2 runs (7 to 8 atoms): 7 s each on 16 vCPUs (AMD EPYC, Intel Xeon).", "HSE06 band edges of a bulk crystal in our DFT code, 2 runs (7 to 8 atoms): 7 to 11 s each on 16 vCPUs (AMD EPYC).", "r²SCAN+rVV10 relaxation of a slab in our DFT code, 2 runs (276 atoms): 1,199 to 3,765 s each on 60 vCPUs (Intel Xeon).", "r²SCAN+rVV10 single point of a slab in our DFT code (276 atoms): 398 s on 60 vCPUs (Intel Xeon).", "r²SCAN+rVV10 relaxation of a slab in our DFT code, 2 runs (84 to 192 atoms): 216 to 686 s each on 16 vCPUs (Intel Xeon).", "r²SCAN+rVV10 single point of a slab in our DFT code, 2 runs (84 to 192 atoms): 203 to 320 s each on 16 vCPUs (Intel Xeon)."]}